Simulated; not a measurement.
{"material": "amorphous Si₅₇Ta₃₃Al₁₀ oxynitride with 17% N", "family": "silicate, aluminate and oxynitride glasses", "design": {"Al": 10, "Mg": 0, "Sr": 0, "La": 0, "Y": 0, "Sc": 0, "Ta": 33, "Ti": 0, "nitrogen": 17}, "nominal_atomic_percent": {"Si": 19.33, "Ta": 11.19, "Al": 3.39, "O": 54.86, "N": 11.24}, "method": "One small cell of this glass, which a learned potential quenched from the melt. r²SCAN in the DFT code relaxed the atoms without spin, in a cell whose volume the potential had set, and HSE06 was run on the result. A gap lies between a cell's highest filled and lowest empty levels at Γ, so tail and defect states count. The formation energy is from the elements' crystals and O₂ and N₂ molecules, with no correction. The quench is many orders of magnitude faster than any real melt's, and the glass has no hydrogen or pores, so a deposited film may be denser or lighter. This composition may crystallise, unmix or lose nitrogen when it is really melted.", "check_against_measurements": "None of these values has been checked against measurements.", "atoms_in_the_cell": {"Al": 2, "N": 9, "O": 44, "Si": 16, "Ta": 9}, "shows_crystalline_order": false, "formation_energy_ev_per_atom": -2.536, "r2scan_gap_ev": 2.628, "hse06_gap_ev": 3.571, "relaxation": {"converged": true, "steps": 7, "energy_change_ev": -0.333, "largest_force_left_ev_per_angstrom": 0.049}, "structure_from_the_learned_potential": {"cubic_cell_side_angstrom": 10.609, "positions_angstrom": {"Al": [[1.423, 2.362, 6.049], [0.971, 7.281, 8.295]], "N": [[7.21, 1.137, 9.059], [7.741, 5.902, 9.642], [1.299, 5.38, 3.052], [3.257, 1.648, 5.388], [4.994, 8.761, 10.063], [0.024, 8.397, 0.634], [6.524, 9.892, 6.607], [7.609, 10.263, 1.133], [2.609, 3.432, 7.107]], "O": [[7.344, 0.294, 4.146], [6.007, 5.22, 7.614], [5.665, 3.295, 9.725], [0.739, 0.364, 1.456], [9.387, 4.143, 3.228], [0.749, 3.155, 1.759], [7.722, 7.077, 7.167], [9.076, 3.514, 9.503], [4.233, 5.43, 3.354], [9.684, 0.017, 7.512], [4.816, 3.814, 5.34], [3.087, 4.278, 1.279], [1.576, 0.012, 8.686], [2.712, 1.81, 0.606], [7.767, 8.682, 9.324], [5.106, 2.229, 7.4], [4.159, 9.447, 5.052], [10.114, 7.661, 3.201], [1.532, 3.655, 9.796], [4.091, 5.943, 9.143], [1.191, 5.565, 8.05], [6.61, 3.999, 3.357], [1.159, 0.516, 6.118], [9.288, 9.303, 5.22], [7.841, 4.244, 1.092], [0.241, 2.851, 7.581], [1.129, 9.541, 4.066], [0.952, 8.618, 7.126], [8.264, 1.832, 6.674], [3.943, 9.685, 7.526], [2.423, 7.999, 9.317], [0.779, 2.995, 4.519], [2.919, 9.834, 0.586], [9.419, 10.201, 2.829], [9.907, 7.29, 8.751], [5.352, 6.123, 0.584], [9.749, 0.722, 9.908], [8.132, 1.996, 2.395], [2.593, 6.844, 1.485], [4.784, 0.679, 9.572], [2.983, 0.469, 2.888], [5.15, 7.555, 6.655], [6.337, 5.915, 5.055], [10.016, 5.605, 0.632]], "Si": [[2.885, 5.428, 2.43], [8.765, 4.812, 10.484], [0.65, 10.168, 7.372], [1.422, 3.977, 8.174], [2.334, 0.464, 1.425], [3.994, 2.833, 6.351], [5.036, 9.158, 6.432], [7.984, 3.612, 2.577], [1.975, 3.24, 0.674], [7.933, 0.419, 2.665], [6.326, 6.443, 6.594], [5.481, 4.778, 4.252], [10.196, 9.139, 3.911], [5.678, 1.887, 8.86], [8.33, 7.238, 8.694], [0.417, 3.89, 3.224]], "Ta": [[3.908, 7.23, 10.512], [9.849, 10.112, 0.742], [5.838, 5.161, 9.534], [0.37, 6.856, 1.687], [2.712, 10.609, 4.697], [8.048, 0.038, 5.972], [6.643, 9.994, 10.044], [9.038, 1.848, 8.499], [3.279, 9.895, 9.265]]}}, "structure_relaxed_by_dft": {"cubic_cell_side_angstrom": 10.609, "positions_angstrom": {"Al": [[1.41, 2.36, 6.054], [0.971, 7.27, 8.249]], "N": [[7.209, 1.14, 9.13], [7.721, 5.919, 9.64], [1.281, 5.384, 3.019], [3.289, 1.611, 5.382], [5.004, 8.747, 10.107], [0.082, 8.426, 0.673], [6.55, 9.919, 6.619], [7.599, 10.263, 1.131], [2.602, 3.381, 7.118]], "O": [[7.341, 0.333, 4.148], [6.013, 5.225, 7.632], [5.606, 3.289, 9.72], [0.724, 0.432, 1.488], [9.378, 4.149, 3.223], [0.756, 3.142, 1.781], [7.723, 7.077, 7.165], [9.063, 3.534, 9.515], [4.233, 5.413, 3.351], [9.679, 0.028, 7.486], [4.814, 3.797, 5.34], [3.069, 4.31, 1.263], [1.599, 10.573, 8.617], [2.713, 1.832, 0.61], [7.769, 8.709, 9.306], [5.114, 2.196, 7.401], [4.187, 9.46, 5.049], [10.064, 7.629, 3.234], [1.529, 3.663, 9.799], [4.151, 6.028, 9.071], [1.185, 5.55, 8.043], [6.61, 3.988, 3.353], [1.152, 0.505, 6.083], [9.266, 9.32, 5.217], [7.828, 4.245, 1.086], [0.222, 2.831, 7.606], [1.125, 9.507, 4.036], [0.953, 8.597, 7.069], [8.236, 1.848, 6.759], [3.994, 9.678, 7.544], [2.422, 7.988, 9.311], [0.774, 3.006, 4.529], [2.87, 9.872, 0.559], [9.408, 10.173, 2.815], [9.907, 7.322, 8.745], [5.304, 6.084, 0.592], [9.755, 0.677, 9.895], [8.138, 1.996, 2.383], [2.596, 6.861, 1.5], [4.803, 0.644, 9.595], [3.013, 0.474, 2.881], [5.18, 7.567, 6.631], [6.331, 5.896, 5.061], [10.003, 5.632, 0.655]], "Si": [[2.881, 5.436, 2.429], [8.751, 4.834, 10.491], [0.635, 10.143, 7.314], [1.425, 3.963, 8.18], [2.341, 0.493, 1.431], [3.999, 2.818, 6.359], [5.059, 9.163, 6.419], [7.985, 3.611, 2.572], [1.961, 3.262, 0.684], [7.928, 0.417, 2.65], [6.334, 6.433, 6.593], [5.478, 4.763, 4.248], [10.191, 9.12, 3.929], [5.675, 1.869, 8.87], [8.335, 7.242, 8.681], [0.407, 3.886, 3.234]], "Ta": [[3.937, 7.23, 10.508], [9.891, 10.112, 0.774], [5.827, 5.15, 9.542], [0.361, 6.855, 1.754], [2.732, 0.001, 4.69], [8.046, 0.068, 5.947], [6.642, 10.008, 10.052], [9.084, 1.851, 8.5], [3.257, 9.877, 9.257]]}}, "run_times": ["a learned potential's quench at 7 K/ps in LAMMPS, 4 melts to a run, 4 runs (398 to 401 atoms): 3,116 to 3,904 s each on 4 vCPUs (AMD EPYC).", "a learned potential's quench of 6 small cells in LAMMPS (80 atoms): 336 s on 4 vCPUs (AMD EPYC).", "r²SCAN relaxation, 6 runs (80 to 82 atoms): 40 to 164 s each on 16 vCPUs (Intel Xeon).", "r²SCAN single point, 6 runs (80 to 82 atoms): 12 to 18 s each on 16 vCPUs (Intel Xeon).", "HSE06 single point, 6 runs (80 to 82 atoms): 20 to 60 s each on 16 vCPUs (Intel Xeon)."]}